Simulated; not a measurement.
{"formula": "K(O2)4", "space_group": "P1", "property": "Bader charges", "method": {"name": "r²SCAN, with Bader's analysis of the density", "program": "our DFT code", "known_error": "In our tests on over 100 crystals, our DFT code's and VASP's mean charges of an element differed by 0.01 e in the median, and by about 0.3 e at most, in perchlorates, where our DFT code's match a calculation with all the electrons."}, "notes": ["Sites are numbered by element in the order of the structure's list, and are given only where an element's atoms differ by 0.05 e or more.", "A Bader charge is not an oxidation state: in a salt it's usually smaller, and in an alloy it also counts how the atoms share the space.", "Our own script averages the atoms' charges, and gives any maximum of the density on a bond between two like atoms of a non-metal or metalloid to those atoms.", "The remaining notes are on the crystal's structure and ground state.", "Where the moments lie on non-metals, the gap in r²SCAN can be far narrower than a hybrid functional's.", "r²SCAN can choose the wrong magnetic order, or give one to a crystal that really has none."], "values": {"mean_charges_e": {"K": 0.91, "O": -0.11}, "charges_of_unlike_sites_e": {"O1": -0.12, "O2": -0.08, "O3": -0.19, "O4": -0.18, "O5": 0.01, "O6": -0.06, "O7": -0.15, "O8": -0.13}, "mean_basin_volumes_Å3": {"K": 20.1, "O": 14.7}}, "structure": {"cell": {"a": 5.064, "b": 5.317, "c": 6.039, "alpha": 100.49, "beta": 94.18, "gamma": 110.12}, "sites": [["K", "1a", 0, 0, 0], ["O", "1a", 0.0975, 0.1008, 0.5764], ["O", "1a", 0.165, 0.2906, 0.4769], ["O", "1a", 0.2859, 0.5415, 0.0207], ["O", "1a", 0.3822, 0.7212, 0.9092], ["O", "1a", 0.5131, 0.9237, 0.4208], ["O", "1a", 0.5743, 0.1047, 0.3162], ["O", "1a", 0.6487, 0.286, 0.8383], ["O", "1a", 0.731, 0.4754, 0.737]], "relaxed_in": "r²SCAN", "starting_structure": "a guess, made by putting other elements into another crystal's structure, and relaxing or resizing it with learned potentials"}, "ground_state": {"method": "r²SCAN", "program": "our DFT code", "energy_above_hull_meV_per_atom": 14, "magnetic_order": "ferrimagnetic"}, "notes_on_the_results": {"notes": ["The basins leave out 7% of the cell, where the density is under 0.001 electrons per bohr³.", "The remaining notes are on the crystal's structure and ground state.", "The crystal's relaxation began in space group C2 with 9 atoms in the primitive cell, and didn't keep that symmetry."]}, "run_times": {"this_property": ["Our DFT code, r²SCAN single point with Bader charges (9 atoms, 252 k-points, spin-polarised): 44 s on 16 vCPUs (Intel Xeon)."]}}